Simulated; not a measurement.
{"formula": "Li2GdIO6", "space_group": "R-3", "property": "band gap", "method": {"name": "HSE06, without phonons or spin–orbit coupling, but for the values that name the coupling", "program": "dft", "known_error": "In our tests on crystals other than halides to which it gave 4 to 6 eV, HSE06 missed 14 measured band gaps by 0.4 eV on average, nearly always too narrow, and 28 edges of absorption by as much, either way."}, "notes": ["The least direct gap is taken within one spin.", "That is with the moments along c, and is only an estimate, since a magnet's band edges may be other states in the two methods.", "Coordinates of k are in the reciprocal axes of the conventional cell.", "The remaining notes are on the crystal's structure and ground state.", "r²SCAN can choose the wrong magnetic order, or give one to a crystal that really has none."], "caution": "The crystal's structure or ground state is in some doubt; see the notes after the results.", "structure": {"cell": {"a": 5.149, "c": 15.444}, "sites": [["Li", "6c", 0, 0, 0.1975], ["Gd", "3a", 0, 0, 0], ["I", "3b", 0, 0, 0.5], ["O", "18f", 0.0175, 0.3087, 0.569]], "relaxed_in": "r²SCAN", "starting_structure": "a guess, made by putting other elements into another crystal's structure, and relaxing or resizing it with learned potentials"}, "values": {"band_gap_eV": 4.75, "gap_type": "indirect", "valence_top_at": "zone-boundary point k = (0.5, 0, 0.5)", "conduction_bottom_at": "zone-boundary point k = (0, 0.5, 1)", "least_direct_gap_eV": 5.0, "least_direct_gap_at": "zone-boundary point k = (0, 0.5, 1)", "band_gap_with_spin_orbit_eV": 4.75}, "ground_state": {"method": "r²SCAN", "program": "dft", "energy_above_hull_meV_per_atom": 0, "band_gap_eV": 3.5, "band_gap_with_spin_orbit_eV": 3.5, "magnetic_order": "ferromagnetic", "kind_of_order_is_decided_in_this_method": false}, "notes_on_the_results": {"notes": ["Both edges belong to the majority spin.", "Spin–orbit coupling doesn't change the gap in r²SCAN on this structure, and so is taken not to change HSE06's.", "The remaining notes are on the crystal's structure and ground state.", "The magnetic order is undecided, since the lowest states are too close to rank with confidence.", "The gap depends on the order: in r²SCAN and on the same k-points, another state, with opposed spins and no net moment, has a gap that is 0.16 eV wider."]}, "run_times": {"this_property": ["HSE06 single point with band energies (10 atoms, 50 k-points, bands at 3 k-points, spin-polarised): 20 s on 16 vCPUs (Intel Xeon)."]}}